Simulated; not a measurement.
{"subject": "Diffusion of Cu in place of Si, with one Si vacancy, along the (114)[1-10] symmetric tilt boundary of MoSi2 (C11b)", "series": ["Vacancies, alone or with a guest, diffusing along the (114)[1-10] symmetric tilt boundary of MoSi2 (C11b), in which the moving element changes", "Diffusion of Cu in place of Si, with one Si vacancy, along grain boundaries of MoSi2 (C11b), in which the boundary changes"], "method": "Plane-wave PAW r²SCAN, at a cutoff of 450 eV, with no spin–orbit coupling, zero-point energy, tunnelling or entropy. The periodic cell has 144 sites and one defect, 9.1 Å from its images. Its size is fixed, as are the atoms at its second boundary, 12.0 Å away. The perfect crystal's cell has 81 sites, and meshes that are about as dense. The perfect crystal's lowest form was also relaxed in r²SCAN in a cell of 432 sites. That changes its lowest energy by -0.67 eV in r²SCAN, -0.64 eV in PBEsol and -0.63 eV in RPBE, and the segregation energies count from there. The perfect crystal's barriers are still the smaller cell's. A learned potential proposed the defect's forms and the hops between them, some of several atoms at once, within about 4.5 Å of the boundary. An optimiser of ours then relaxed on r²SCAN's forces the forms that might be lowest, and the forms and saddles of the lowest routes, aiming at 0.03 eV/Å, on 4 k-points and with a Gaussian smearing of 0.25 eV. Those runs had no spin. It passed by those of the host's hops that the potential, corrected by the case's DFT results, put about 0.3 eV or more under their route's top. Hops in which atoms pass from site to site in a ring round the cell, or that take an antisite about half its width from the rest of the defect, were left out. Each relaxed hop was traced from end to end, in steps that move no atom by more than about 1 Å, so a short one may have no points but its ends and its top. No frequencies were calculated. Each energy is a single point on 29 k-points, with a search for lower electronic states, extrapolated from a smearing of 0.15 eV. There the program solves a few k-points and interpolates to the rest, and the search's trials take a coarser mesh. The other methods are such single points on r²SCAN's deciding structures, on 29 k-points, scaled to their own volume of MoSi2: PBEsol (360 eV, lengths × 0.9978) and RPBE (360 eV, lengths × 1.0101). Lengths, charges and moments are r²SCAN's. A route is a chain of hops that carries Cu on without end, at least partly along the named direction, and its migration barrier is its highest point over that defect's lowest form. A guest and its vacancy or extra atom travel together, within about half the cell's width, so routes on which they part are left out. Of the host's atoms only Si was sent from site to site, so forms and routes with antisites weren't sought, though any that turned up count. They could raise or lower the barrier. Each migration barrier counts from the lowest state in its own cell, so where the boundary binds the mover it can have a higher one than the crystal and still carry more.", "known_errors": "In random cases without a gap, a second search, twice as hard and on another potential, changed the easiest direction's value by 0.03 eV on average (2% of the mean value), and by over 0.1 eV in 4 of 32, and the other direction's by 0.02 eV on average (1% of the mean value), and by over 0.1 eV in 3 of 32. In tests, mostly of metals' grain boundaries, a new search in a cell of about twice the area changed the easiest direction's value by 0.15 eV on average (8% of the mean value), and by over 0.1 eV in 7 of 12, and the other direction's by 0.13 eV on average (6% of the mean value), and by over 0.1 eV in 3 of 11. One ordered boundary or interface at 0 K isn't a real one, which is more disordered and has many routes. In MoSi2 and WSi2 a defect's energy can converge slowly with the cell's size. So a weak binding's sign may differ at a lower coverage. ", "lab_check": "Too few measurements could be compared to pass or fail our migration barriers in conducting compounds. The mean error of r²SCAN was 1.56 eV for 3 loosely measured activation energies of guests in films of TiN (205% of their size, with all of ours too high). Such measurements disagree widely, and a film may have open gaps between its grains.", "clean_boundary": {"method": "r²SCAN", "crystal": "C11b", "disorientation_deg": 81.73, "energy_J_m2": 1.927, "excess_volume_A": 0.18, "work_of_separation_J_m2": 3.55, "roomiest_hole_radius_A": 2.0, "roomiest_hole_radius_in_the_bulk_A": 1.73, "repeat_in_coincidence_cells": 1, "found_by": "A search of 1,201 trials on interatomic potentials, ranked by the learned PET-MAD, varied the grains' slide, the boundary's number of atoms and its repeat, at the crystal's composition. r²SCAN relaxed the lowest candidates, and this is the lowest of those that ended soundly, or the simplest that ties with it."}, "in_the_perfect_crystal": [{"defect": "Cu in place of Si, with one Si vacancy", "searched": {"PET-MAD": {"starts": 42, "forms": 12, "paths": 11}, "r²SCAN": {"forms": 7, "paths": 2}}, "forms": [{"form": "A", "Cu": {"neighbours_A": {"Si": [2.45, 2.45, 2.53, 2.58, 3.15, 3.15, 3.18, 3.18], "Mo": [2.65, 2.68, 2.7, 2.7, 2.73]}, "next_atom_beyond_those_A": 4.11, "Voronoi_volume_A3": 14.7, "from_the_nearest_Si_site_A": 0.09, "Bader_charge_e": -0.15}, "emptiest_Si_site_before_it_was_emptied": {"neighbours_A": {"Si": [2.58, 2.63, 2.63, 2.63, 2.63, 3.2, 3.2, 3.2, 3.2], "Mo": [2.6, 2.6, 2.6, 2.6, 2.62]}, "next_atom_beyond_those_A": 4.11, "Voronoi_volume_A3": 13.4}, "nearest_atom_to_that_site_now_A": 2.48, "Cu_to_that_A": 2.56, "over_the_lowest_form_eV": {"r²SCAN": 0.0}}, {"form": "B", "Cu": {"neighbours_A": {"Si": [2.52, 2.52, 2.52, 2.52, 2.54, 3.17, 3.17, 3.18, 3.18], "Mo": [2.65, 2.69, 2.69, 2.69, 2.69]}, "next_atom_beyond_those_A": 4.07, "Voronoi_volume_A3": 13.2, "from_the_nearest_Si_site_A": 0.06, "Bader_charge_e": -0.18}, "emptiest_Si_site_before_it_was_emptied": {"neighbours_A": {"Si": [2.58, 2.63, 2.63, 2.63, 2.63, 3.2, 3.2, 3.2, 3.2], "Mo": [2.6, 2.6, 2.6, 2.6, 2.62]}, "next_atom_beyond_those_A": 4.11, "Voronoi_volume_A3": 13.4}, "nearest_atom_to_that_site_now_A": 2.48, "Cu_to_that_A": 6.36, "over_the_lowest_form_eV": {"r²SCAN": 0.13}}, {"form": "C", "Cu": {"neighbours_A": {"Si": [2.52, 2.52, 2.52, 2.52, 2.53, 3.16, 3.17, 3.17, 3.17], "Mo": [2.65, 2.69, 2.69, 2.69, 2.69]}, "next_atom_beyond_those_A": 4.07, "Voronoi_volume_A3": 13.1, "from_the_nearest_Si_site_A": 0.05, "Bader_charge_e": -0.18}, "emptiest_Si_site_before_it_was_emptied": {"neighbours_A": {"Si": [2.58, 2.63, 2.63, 2.63, 2.63, 3.2, 3.2, 3.2, 3.2], "Mo": [2.6, 2.6, 2.6, 2.6, 2.62]}, "next_atom_beyond_those_A": 4.11, "Voronoi_volume_A3": 13.4}, "nearest_atom_to_that_site_now_A": 2.46, "Cu_to_that_A": 6.1, "over_the_lowest_form_eV": {"r²SCAN": 0.16}}, {"form": "D", "Cu": {"neighbours_A": {"Si": [2.47, 2.48, 2.5, 2.56, 2.56], "Mo": [2.66, 2.66, 2.67, 2.73, 2.73]}, "next_atom_beyond_those_A": 3.17, "Voronoi_volume_A3": 13.3, "from_the_nearest_Si_site_A": 0.09, "Bader_charge_e": -0.21}, "emptiest_Si_site_before_it_was_emptied": {"neighbours_A": {"Si": [2.58, 2.63, 2.63, 2.63, 2.63, 3.2, 3.2, 3.2, 3.2], "Mo": [2.6, 2.6, 2.6, 2.6, 2.62]}, "next_atom_beyond_those_A": 4.11, "Voronoi_volume_A3": 13.4}, "nearest_atom_to_that_site_now_A": 2.47, "Cu_to_that_A": 3.12, "over_the_lowest_form_eV": {"r²SCAN": 0.32}}], "main_hops": [{"hop": 1, "between_forms": ["A", "A"], "atoms_that_move_A": [["Cu", 2.5]], "Cu_at_the_top": {"neighbours_A": {"Mo": [2.46, 2.46], "Si": [2.53, 2.53, 2.53, 2.53]}, "next_atom_beyond_those_A": 3.19, "Voronoi_volume_A3": 16.3, "Bader_charge_e": -0.02}, "top_over_its_two_ends_eV": {"r²SCAN": [0.34, 0.34]}, "top_over_the_lowest_form_eV": {"r²SCAN": 0.34}}, {"hop": 2, "between_forms": ["D", "A"], "atoms_that_move_A": [["Si", 2.52]], "Si_at_the_top": {"neighbours_A": {"Cu": [2.33], "Mo": [2.39, 2.4], "Si": [2.42]}, "next_atom_beyond_those_A": 2.8, "Voronoi_volume_A3": 16.4, "Bader_charge_e": 0.05}, "top_over_its_two_ends_eV": {"r²SCAN": [0.27, 0.59]}, "top_over_the_lowest_form_eV": {"r²SCAN": 0.59}}], "lowest_route_in_any_direction": {"hops_in_a_repeat": 10, "repeat_A": 4.53, "highest_hop": 2}}], "at_the_boundary": [{"defect": "Cu in place of Si, with one Si vacancy", "searched": {"PET-MAD": {"starts": 292, "forms": 305, "paths": 621}, "r²SCAN": {"forms": 39, "paths": 18, "further_tops_looked_at": 13}}, "forms": [{"form": "A", "Cu": {"height_A": 0.31, "neighbours_A": {"Si": [2.2, 2.31, 2.34, 2.42, 2.46], "Mo": [2.59, 2.65, 2.76]}, "next_atom_beyond_those_A": 3.1, "Voronoi_volume_A3": 12.8, "from_the_nearest_Si_site_A": 0.26, "Bader_charge_e": -0.51}, "emptiest_Si_site_before_it_was_emptied": {"height_A": 0.24, "neighbours_A": {"Si": [2.28, 2.34, 2.5, 2.51, 2.7], "Mo": [2.46, 2.52, 2.66]}, "next_atom_beyond_those_A": 2.99, "Voronoi_volume_A3": 13.2}, "nearest_atom_to_that_site_now_A": 1.61, "Cu_to_that_A": 4.7, "host_atoms_well_off_their_sites": 2, "over_the_lowest_form_eV": {"r²SCAN": 0.0}}, {"form": "B", "Cu": {"height_A": 0.64, "neighbours_A": {"Si": [2.2, 2.3, 2.33, 2.42, 2.48], "Mo": [2.59, 2.66, 2.73]}, "next_atom_beyond_those_A": 3.09, "Voronoi_volume_A3": 12.7, "from_the_nearest_Si_site_A": 1.62, "Bader_charge_e": -0.54}, "emptiest_Si_site_before_it_was_emptied": {"height_A": 0.24, "neighbours_A": {"Si": [2.28, 2.34, 2.5, 2.51, 2.7], "Mo": [2.46, 2.52, 2.66]}, "next_atom_beyond_those_A": 2.99, "Voronoi_volume_A3": 13.2}, "nearest_atom_to_that_site_now_A": 1.66, "Cu_to_that_A": 2.8, "host_atoms_well_off_their_sites": 2, "over_the_lowest_form_eV": {"r²SCAN": 0.05}}, {"form": "C", "Cu": {"height_A": 0.62, "neighbours_A": {"Si": [2.19, 2.3, 2.32, 2.41, 2.49], "Mo": [2.59, 2.68, 2.69]}, "next_atom_beyond_those_A": 3.13, "Voronoi_volume_A3": 12.8, "from_the_nearest_Si_site_A": 1.63, "Bader_charge_e": -0.58}, "emptiest_Si_site_before_it_was_emptied": {"height_A": 0.24, "neighbours_A": {"Si": [2.28, 2.34, 2.5, 2.51, 2.7], "Mo": [2.46, 2.52, 2.66]}, "next_atom_beyond_those_A": 2.99, "Voronoi_volume_A3": 13.2}, "nearest_atom_to_that_site_now_A": 1.79, "Cu_to_that_A": 1.79, "host_atoms_well_off_their_sites": 1, "over_the_lowest_form_eV": {"r²SCAN": 0.07}}, {"form": "D", "Cu": {"height_A": 0.56, "neighbours_A": {"Si": [2.18, 2.31, 2.45, 2.69, 2.72], "Mo": [2.58, 2.74]}, "next_atom_beyond_those_A": 2.93, "Voronoi_volume_A3": 14.1, "from_the_nearest_Si_site_A": 0.54, "Bader_charge_e": -0.36}, "emptiest_Si_site_before_it_was_emptied": {"height_A": 0.24, "neighbours_A": {"Si": [2.28, 2.34, 2.5, 2.51, 2.7], "Mo": [2.46, 2.52, 2.66]}, "next_atom_beyond_those_A": 2.99, "Voronoi_volume_A3": 13.2}, "nearest_atom_to_that_site_now_A": 1.59, "Cu_to_that_A": 2.05, "host_atoms_well_off_their_sites": 2, "over_the_lowest_form_eV": {"r²SCAN": 0.83}}, {"form": "E", "Cu": {"height_A": 0.16, "neighbours_A": {"Si": [2.19, 2.24, 2.25, 2.33, 2.42], "Mo": [2.63, 2.67]}, "next_atom_beyond_those_A": 2.91, "Voronoi_volume_A3": 12.3, "from_the_nearest_Si_site_A": 0.31, "Bader_charge_e": -0.64}, "emptiest_Si_site_before_it_was_emptied": {"height_A": 2.56, "neighbours_A": {"Si": [2.51, 2.57, 2.59, 2.62, 2.63], "Mo": [2.57, 2.58, 2.62, 2.62, 2.67]}, "next_atom_beyond_those_A": 3.16, "Voronoi_volume_A3": 13.2}, "nearest_atom_to_that_site_now_A": 1.81, "Cu_to_that_A": 2.63, "host_atoms_well_off_their_sites": 2, "over_the_lowest_form_eV": {"r²SCAN": 1.25}}, {"form": "F", "Cu": {"height_A": 3.01, "neighbours_A": {"Si": [2.47, 2.48, 2.5, 2.54, 2.58, 2.99, 3.09, 3.15, 3.21], "Mo": [2.67, 2.68, 2.69, 2.7, 2.73]}, "next_atom_beyond_those_A": 4.05, "Voronoi_volume_A3": 13.1, "from_the_nearest_Si_site_A": 0.04, "Bader_charge_e": -0.19}, "emptiest_Si_site_before_it_was_emptied": {"height_A": 0.24, "neighbours_A": {"Si": [2.28, 2.34, 2.5, 2.51, 2.7], "Mo": [2.46, 2.52, 2.66]}, "next_atom_beyond_those_A": 2.99, "Voronoi_volume_A3": 13.2}, "nearest_atom_to_that_site_now_A": 2.09, "Cu_to_that_A": 4.23, "over_the_lowest_form_eV": {"r²SCAN": 1.36}}, {"form": "G", "Cu": {"height_A": 2.98, "neighbours_A": {"Si": [2.48, 2.54, 2.56, 2.57, 3.01, 3.14, 3.16, 3.16], "Mo": [2.67, 2.68, 2.69, 2.69, 2.73]}, "next_atom_beyond_those_A": 3.53, "Voronoi_volume_A3": 14.2, "from_the_nearest_Si_site_A": 0.06, "Bader_charge_e": -0.25}, "emptiest_Si_site_before_it_was_emptied": {"height_A": 0.24, "neighbours_A": {"Si": [2.28, 2.34, 2.5, 2.51, 2.7], "Mo": [2.46, 2.52, 2.66]}, "next_atom_beyond_those_A": 2.99, "Voronoi_volume_A3": 13.2}, "nearest_atom_to_that_site_now_A": 1.94, "Cu_to_that_A": 4.8, "host_atoms_well_off_their_sites": 1, "over_the_lowest_form_eV": {"r²SCAN": 2.07}}, {"form": "H", "Cu": {"height_A": 1.06, "neighbours_A": {"Si": [2.28, 2.85, 2.91], "Mo": [2.53, 2.57, 2.74, 2.77, 2.84]}, "next_atom_beyond_those_A": 3.13, "Voronoi_volume_A3": 16.8, "from_the_nearest_Si_site_A": 0.08, "Bader_charge_e": -0.34}, "emptiest_Si_site_before_it_was_emptied": {"height_A": 3.01, "neighbours_A": {"Mo": [2.57, 2.6, 2.61, 2.63, 2.68], "Si": [2.57, 2.63, 2.63, 2.63, 2.64, 3.11, 3.15, 3.18, 3.2]}, "next_atom_beyond_those_A": 4.08, "Voronoi_volume_A3": 13.4}, "nearest_atom_to_that_site_now_A": 2.44, "Cu_to_that_A": 2.5, "over_the_lowest_form_eV": {"r²SCAN": 3.36}}, {"form": "I", "Cu": {"height_A": 3.02, "neighbours_A": {"Si": [2.44, 2.47, 2.54, 2.56, 2.59, 3.01], "Mo": [2.68, 2.69, 2.72, 2.72, 2.77]}, "next_atom_beyond_those_A": 3.09, "Voronoi_volume_A3": 13.2, "from_the_nearest_Si_site_A": 0.04, "Bader_charge_e": -0.18}, "emptiest_Si_site_before_it_was_emptied": {"height_A": 3.01, "neighbours_A": {"Mo": [2.57, 2.6, 2.61, 2.63, 2.68], "Si": [2.57, 2.63, 2.63, 2.63, 2.64, 3.11, 3.15, 3.18, 3.2]}, "next_atom_beyond_those_A": 4.08, "Voronoi_volume_A3": 13.4}, "nearest_atom_to_that_site_now_A": 2.33, "Cu_to_that_A": 4.5, "over_the_lowest_form_eV": {"r²SCAN": 3.4}}], "main_hops": [{"hop": 1, "between_forms": ["D", "E"], "atoms_that_move_A": [["Si", 2.36], ["Si", 2.29], ["Cu", 1.76]], "Cu_at_the_top": {"height_A": 0.03, "neighbours_A": {"Si": [2.21, 2.23, 2.27, 2.31, 2.53], "Mo": [2.57, 2.71]}, "next_atom_beyond_those_A": 2.81, "Voronoi_volume_A3": 12.2, "Bader_charge_e": -0.65}, "top_over_its_two_ends_eV": {"r²SCAN": [0.86, 0.44]}, "top_over_the_lowest_form_eV": {"r²SCAN": 1.69}}, {"hop": 2, "between_forms": ["G", "H"], "atoms_that_move_A": [["Cu", 2.48], ["Si", 1.82]], "Cu_at_the_top": {"height_A": 1.75, "neighbours_A": {"Si": [2.33, 2.44], "Mo": [2.42, 2.45, 2.47, 2.49]}, "next_atom_beyond_those_A": 3.34, "Voronoi_volume_A3": 15.5, "Bader_charge_e": -0.41}, "top_over_its_two_ends_eV": {"r²SCAN": [1.52, 0.23]}, "top_over_the_lowest_form_eV": {"r²SCAN": 3.59}}, {"hop": 3, "between_forms": ["I", "F"], "atoms_that_move_A": [["Si", 2.5], ["Si", 2.4]], "Si_at_the_top": {"height_A": 2.76, "neighbours_A": {"Mo": [2.36, 2.46, 2.88], "Si": [2.44, 2.55, 2.71, 2.82, 2.83]}, "next_atom_beyond_those_A": 3.14, "Voronoi_volume_A3": 15.9, "Bader_charge_e": 0.04}, "top_over_its_two_ends_eV": {"r²SCAN": [0.49, 2.54]}, "top_over_the_lowest_form_eV": {"r²SCAN": 3.89}}], "lowest_route_along_[1-10]": {"hops_in_a_repeat": 10, "repeat_A": {"[1-10]": 4.53, "[22-1]": 0.0}, "highest_hop": 1, "migration_barrier_eV": {"r²SCAN": 1.69, "PBEsol": 1.66, "RPBE": 1.55}}, "lowest_route_along_[22-1]": {"hops_in_a_repeat": 18, "repeat_A": {"[1-10]": 2.26, "[22-1]": 5.98}, "highest_hop": 3, "migration_barrier_eV": {"r²SCAN": 3.89, "PBEsol": 3.87, "RPBE": 3.58}}}], "result": {"along [1-10]": {"migration_barrier_eV": {"r²SCAN": 1.69, "PBEsol": 1.66, "RPBE": 1.55}}, "along [22-1]": {"migration_barrier_eV": {"r²SCAN": 3.89, "PBEsol": 3.87, "RPBE": 3.58}}, "segregation_energy_eV_negative_if_bound": {"r²SCAN": -3.75, "PBEsol": -3.78, "RPBE": -3.37}, "easiest_top_over_the_lowest_state_in_the_perfect_crystal_eV": {"r²SCAN": -2.06, "PBEsol": -2.12, "RPBE": -1.81}, "easiest_direction_less_the_perfect_crystal_eV": {"r²SCAN": 1.1, "PBEsol": 1.15, "RPBE": 1.06}, "with_the_segregation_energy_counted": {"about": "That difference plus the segregation energy is the change in the activation energy of the flux that this defect carries, while it's dilute and in equilibrium with the perfect crystal. A strongly bound one soon fills its sites, and then gains less. Another defect may carry more.", "easiest_direction_less_the_perfect_crystal_eV": {"r²SCAN": -2.66, "PBEsol": -2.63, "RPBE": -2.3}, "agreement": "The methods agree on the sign. In r²SCAN, PBEsol and RPBE that flux has a lower activation energy along the boundary. They span 0.36 eV, or 14% of the largest."}, "log10_rates": {"about": "The common logarithm of (kT/h) exp(−E/kT), per second, with that migration barrier as E. The prefactor is assumed, and entropies and correlation are left out, so it may be off by a few powers of ten. It's for a defect that is already there.", "at_100_C": {"easiest direction": {"r²SCAN": -9.9, "PBEsol": -9.5, "RPBE": -8.0, "spread": 1.9}}, "at_400_C": {"easiest direction": {"r²SCAN": 0.5, "PBEsol": 0.7, "RPBE": 1.5, "spread": 1.0}}}}, "structures": {"of": "Cu in place of Si, with one Si vacancy, at the boundary, relaxed in r²SCAN", "cell_A": [[6.792, -5.9819, 0.0], [6.792, 5.9819, 0.0], [0.0, 0.0, 24.0344]], "boundary_at_z_A": 12.02, "symbols": "Mo Mo Mo Mo Mo Mo Si Si Si Si Si Si Si Si Si Si Si Si Si Si Si Si Si Si Mo Mo Mo Mo Mo Mo Mo Mo Mo Mo Mo Mo Mo Mo Mo Mo Mo Mo Mo Mo Mo Mo Mo Mo Mo Mo Mo Mo Mo Mo Mo Mo Mo Mo Mo Mo Mo Mo Mo Mo Mo Mo Si Si Si Si Si Si Si Si Si Si Si Si Si Si Si Si Si Si Si Si Si Si Si Si Si Si Si Si Si Si Si Si Si Si Si Si Si Si Si Si Si Si Si Si Si Si Si Si Si Si Si Si Si Si Si Si Si Si Si Si Si Si Si Si Si Si Si Si Si Si Si Si Si Si Si Si Cu", "lowest_form_A": [[0.06, 5.03, 0.49], [-0.24, 0.86, 22.92], [4.58, 5.03, 0.49], [4.29, 0.86, 22.92], [9.11, 5.03, 0.49], [8.82, 0.86, 22.92], [0.8, 2.63, 0.24], [2.66, 1.52, 0.98], [2.45, 4.25, 1.65], [2.05, 0.12, 22.04], [-0.24, 3.44, 22.35], [2.27, 4.42, 23.31], [5.33, 2.63, 0.24], [7.18, 1.52, 0.98], [6.98, 4.25, 1.65], [6.58, 0.12, 22.04], [4.29, 3.44, 22.35], [6.79, 4.42, 23.31], [9.86, 2.63, 0.24], [11.71, 1.52, 0.98], [11.51, 4.25, 1.65], [11.11, 0.12, 22.04], [8.82, 3.44, 22.35], [11.32, 4.42, 23.31], [0.23, 0.78, 2.07], [2.45, 2.51, 3.52], [0.19, 4.22, 5.01], [-2.09, 5.94, 6.49], [2.43, 1.66, 7.99], [0.15, 3.36, 9.46], [2.46, 5.12, 10.98], [2.32, 0.79, 12.47], [2.1, 5.17, 14.04], [-0.16, 3.45, 15.5], [2.09, 1.75, 16.98], [4.35, 0.04, 18.48], [-0.19, 4.33, 19.97], [2.08, 2.63, 21.42], [4.76, 0.78, 2.07], [6.98, 2.51, 3.52], [4.72, 4.22, 5.0], [2.44, 5.94, 6.5], [6.97, 1.66, 7.99], [4.68, 3.36, 9.39], [6.98, 5.1, 10.93], [6.78, 0.98, 12.52], [6.56, 5.18, 14.08], [4.36, 3.44, 15.52], [6.61, 1.74, 17.01], [8.87, 0.04, 18.48], [4.34, 4.33, 19.98], [6.6, 2.63, 21.43], [9.29, 0.78, 2.07], [11.51, 2.51, 3.53], [9.25, 4.22, 5.01], [6.97, 5.94, 6.49], [11.49, 1.66, 8.0], [9.21, 3.38, 9.46], [11.51, 5.16, 10.94], [11.29, 0.86, 12.52], [11.17, 5.2, 14.04], [8.89, 3.43, 15.54], [11.15, 1.75, 16.98], [13.4, 0.04, 18.48], [8.87, 4.33, 19.98], [11.13, 2.63, 21.42], [0.16, 3.35, 2.57], [0.2, 5.94, 3.02], [2.45, 5.09, 4.07], [0.18, 1.66, 4.51], [2.44, 0.8, 5.53], [2.44, 3.37, 6.0], [0.17, 2.53, 7.04], [0.16, 5.09, 7.51], [2.42, 4.24, 8.54], [0.16, 0.8, 8.94], [0.19, 5.9, 10.04], [2.47, 2.54, 10.44], [-0.06, 1.54, 11.32], [2.17, 2.58, 14.5], [-0.33, 4.56, 12.84], [-0.14, 1.66, 13.65], [-0.16, 0.88, 16.04], [2.08, 4.31, 16.46], [-0.18, 5.17, 17.49], [-0.18, 2.61, 17.95], [2.08, 3.45, 19.0], [2.08, 0.89, 19.47], [-0.19, 1.74, 20.48], [2.06, 5.19, 20.92], [4.69, 3.35, 2.57], [4.73, 5.94, 3.02], [6.98, 5.09, 4.07], [4.71, 1.66, 4.51], [6.97, 0.8, 5.54], [6.97, 3.37, 6.0], [4.7, 2.52, 7.02], [4.7, 5.1, 7.49], [6.95, 4.23, 8.5], [4.7, 0.8, 8.94], [4.68, 5.87, 10.02], [6.86, 2.57, 10.44], [4.61, 1.69, 11.32], [7.54, 3.37, 12.69], [4.33, 4.4, 12.89], [4.42, 1.74, 13.62], [6.57, 2.56, 14.65], [6.64, -0.0, 15.0], [4.34, 0.86, 16.03], [6.63, 4.32, 16.49], [4.35, 5.18, 17.5], [4.35, 2.6, 17.98], [6.61, 3.45, 19.01], [6.6, 0.88, 19.48], [4.33, 1.74, 20.48], [6.59, 5.2, 20.92], [9.22, 3.35, 2.57], [9.26, 5.94, 3.02], [11.51, 5.08, 4.07], [9.24, 1.66, 4.51], [11.5, 0.8, 5.54], [11.5, 3.37, 6.01], [9.24, 2.52, 7.03], [9.23, 5.1, 7.5], [11.49, 4.23, 8.54], [9.23, 0.8, 8.95], [9.19, 5.93, 10.01], [11.44, 2.61, 10.55], [9.17, 1.62, 11.29], [9.53, 4.34, 12.1], [8.88, 5.96, 14.94], [9.07, 1.64, 13.67], [11.18, 2.68, 14.42], [11.14, 0.01, 15.01], [8.89, 0.87, 16.04], [11.15, 4.3, 16.45], [8.88, 5.18, 17.48], [8.88, 2.62, 17.96], [11.13, 3.45, 19.0], [11.13, 0.89, 19.46], [8.86, 1.74, 20.48], [11.12, 5.19, 20.92], [1.29, 3.16, 12.33]], "top_of_the_easiest_route_A": [[0.06, 5.03, 0.49], [-0.24, 0.86, 22.92], [4.58, 5.03, 0.49], [4.29, 0.86, 22.92], [9.11, 5.03, 0.49], [8.82, 0.86, 22.92], [0.8, 2.63, 0.24], [2.66, 1.52, 0.98], [2.45, 4.25, 1.65], [2.05, 0.12, 22.04], [-0.24, 3.44, 22.35], [2.27, 4.42, 23.31], [5.33, 2.63, 0.24], [7.18, 1.52, 0.98], [6.98, 4.25, 1.65], [6.58, 0.12, 22.04], [4.29, 3.44, 22.35], [6.79, 4.42, 23.31], [9.86, 2.63, 0.24], [11.71, 1.52, 0.98], [11.51, 4.25, 1.65], [11.11, 0.12, 22.04], [8.82, 3.44, 22.35], [11.32, 4.42, 23.31], [0.25, 0.78, 2.07], [2.48, 2.51, 3.52], [0.23, 4.22, 5.0], [-2.04, 5.93, 6.49], [2.5, 1.65, 7.97], [0.24, 3.38, 9.41], [2.56, 5.11, 10.92], [2.42, 0.83, 12.47], [1.97, 5.17, 14.08], [-0.25, 3.51, 15.6], [2.04, 1.75, 16.99], [4.31, 0.05, 18.49], [-0.21, 4.33, 19.99], [2.06, 2.63, 21.43], [4.78, 0.78, 2.07], [7.0, 2.51, 3.52], [4.75, 4.22, 5.0], [2.49, 5.93, 6.49], [7.01, 1.66, 8.0], [4.73, 3.37, 9.44], [7.03, 5.11, 10.94], [6.76, 0.9, 12.53], [6.57, 5.24, 14.01], [4.36, 3.44, 15.53], [6.58, 1.76, 17.0], [8.85, 0.04, 18.49], [4.32, 4.33, 19.98], [6.59, 2.63, 21.43], [9.31, 0.78, 2.07], [11.53, 2.51, 3.52], [9.28, 4.21, 5.01], [7.02, 5.93, 6.5], [11.55, 1.66, 7.98], [9.27, 3.34, 9.46], [11.59, 5.1, 10.93], [11.18, 0.84, 12.47], [11.07, 5.11, 14.03], [8.87, 3.44, 15.52], [11.1, 1.74, 17.0], [13.37, 0.05, 18.47], [8.85, 4.33, 19.98], [11.12, 2.63, 21.43], [0.18, 3.35, 2.57], [0.22, 5.94, 3.02], [2.48, 5.08, 4.06], [0.21, 1.65, 4.51], [2.48, 0.79, 5.52], [2.48, 3.36, 5.99], [0.23, 2.51, 7.02], [0.22, 5.08, 7.5], [2.5, 4.23, 8.48], [0.24, 0.83, 9.04], [0.22, 5.88, 10.03], [2.52, 2.46, 10.35], [-0.33, 4.48, 13.0], [-0.08, 1.4, 11.99], [1.23, 2.13, 14.32], [2.09, -0.03, 15.02], [-0.27, 0.91, 15.98], [2.07, 4.27, 16.44], [-0.2, 5.18, 17.52], [-0.22, 2.61, 17.99], [2.05, 3.46, 19.0], [2.05, 0.9, 19.46], [-0.21, 1.74, 20.48], [2.05, 5.19, 20.92], [4.71, 3.35, 2.57], [4.75, 5.94, 3.02], [7.01, 5.08, 4.07], [4.74, 1.65, 4.5], [7.01, 0.8, 5.54], [7.02, 3.37, 6.0], [4.75, 2.51, 7.01], [4.76, 5.09, 7.48], [7.04, 4.24, 8.52], [4.76, 0.78, 8.94], [4.74, 5.91, 9.96], [6.95, 2.61, 10.53], [4.68, 1.61, 11.31], [4.92, 4.33, 11.93], [3.24, 3.31, 13.15], [4.62, 1.55, 13.72], [6.64, 2.75, 14.4], [6.59, 0.03, 15.06], [4.28, 0.9, 16.07], [6.56, 4.32, 16.44], [4.32, 5.18, 17.47], [4.31, 2.62, 17.96], [6.58, 3.46, 19.0], [6.58, 0.9, 19.47], [4.32, 1.74, 20.48], [6.57, 5.2, 20.91], [9.24, 3.35, 2.57], [9.28, 5.93, 3.02], [11.54, 5.08, 4.06], [9.27, 1.65, 4.51], [11.54, 0.79, 5.52], [11.54, 3.36, 6.0], [9.28, 2.52, 7.04], [9.28, 5.08, 7.51], [11.54, 4.22, 8.51], [9.28, 0.8, 8.94], [9.29, 5.87, 10.05], [11.74, 2.47, 10.39], [8.98, 1.53, 11.3], [10.48, 3.27, 12.18], [8.64, 4.38, 12.99], [8.89, 1.64, 13.7], [11.22, 2.53, 14.52], [11.11, -0.02, 14.93], [8.86, 0.86, 16.06], [11.09, 4.3, 16.5], [8.83, 5.18, 17.5], [8.84, 2.61, 17.97], [11.11, 3.46, 19.01], [11.11, 0.89, 19.47], [8.85, 1.74, 20.48], [11.1, 5.2, 20.92], [1.21, 3.22, 12.04]]}, "run_times": ["search for forms and paths on the learned potential PET-MAD (143 atoms): 4,506 s on 16 vCPUs (Intel Xeon).", "r²SCAN relaxations of forms, paths and saddles in the DFT code, 16 runs (143 atoms): 18 to 129 s each on one H100.", "force constants on the learned potential PET-MAD, from which DFT's optimiser starts, 13 runs (143 atoms): 36 to 199 s each on 8 vCPUs (AMD EPYC, Intel Xeon).", "search for forms and paths on the learned potential PET-MAD, 14 runs (80 to 143 atoms): 2 to 836 s each on 8 vCPUs (AMD EPYC, Intel Xeon).", "r²SCAN single point, with a search for lower electronic states, in the DFT code, 14 runs (143 to 432 atoms): 27 to 106 s each on one H100.", "PBEsol stresses of the perfect crystal, for its lattice, in the DFT code (3 atoms): 20 s on 16 vCPUs (AMD EPYC).", "PBEsol single point, with a search for lower electronic states, in the DFT code, 7 runs (143 to 432 atoms): 16 to 31 s each on one H100.", "RPBE stresses of the perfect crystal, for its lattice, in the DFT code (3 atoms): 19 s on 16 vCPUs (AMD EPYC).", "RPBE single point, with a search for lower electronic states, in the DFT code, 7 runs (143 to 432 atoms): 17 to 39 s each on one H100.", "r²SCAN single point, with a search for lower electronic states, in the DFT code (144 atoms): 28 s on one H200.", "r²SCAN relaxations of forms, paths and saddles in the DFT code, 7 runs (80 atoms): 67 to 539 s each on 8 vCPUs (AMD EPYC 9755).", "r²SCAN single point, with a search for lower electronic states, in the DFT code, 8 runs (80 to 81 atoms): 231 to 558 s each on 8 vCPUs (AMD EPYC, AMD EPYC 9755).", "PBEsol single point, with a search for lower electronic states, in the DFT code, 4 runs (80 to 81 atoms): 138 to 176 s each on 8 vCPUs (AMD EPYC, AMD EPYC 9755).", "RPBE single point, with a search for lower electronic states, in the DFT code, 4 runs (80 to 81 atoms): 97 to 242 s each on 8 vCPUs (AMD EPYC, AMD EPYC 9755, Intel Xeon).", "r²SCAN relaxation (80 atoms): 80 s on 8 vCPUs (AMD EPYC 9755).", "rev-vdW-DF2 stresses of the perfect crystal, for its lattice, in the DFT code (3 atoms): 36 s on 16 vCPUs (Intel Xeon).", "rev-vdW-DF2 single point, with a search for lower electronic states, in the DFT code, 2 runs (80 to 81 atoms): 126 to 254 s each on 8 vCPUs (AMD EPYC, AMD EPYC 9755).", "r²SCAN relaxation (431 atoms): 24 s on one H100.", "rev-vdW-DF2 single point, with a search for lower electronic states, in the DFT code, 2 runs (431 to 432 atoms): 31 to 35 s each on one H100."]}